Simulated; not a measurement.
{"formula": "Ba6Ag3Ge5", "space_group": "Cm", "property": "Bader charges", "method": {"name": "r²SCAN, with Bader's analysis of the density", "program": "our DFT code", "known_error": "In our tests on over 100 crystals, our DFT code's and VASP's mean charges of an element differed by 0.01 e in the median, and by about 0.3 e at most, in perchlorates, where our DFT code's match a calculation with all the electrons."}, "notes": ["Sites are numbered by element in the order of the structure's list, and are given only where an element's atoms differ by 0.05 e or more.", "A Bader charge is not an oxidation state: in a salt it's usually smaller, and in an alloy it also counts how the atoms share the space.", "Our own script averages the atoms' charges, and gives any maximum of the density on a bond between two like atoms of a non-metal or metalloid to those atoms.", "Electrons between the atoms, as in an electride, count as an atom's unless the density has a maximum there."], "structure": {"cell": {"a": 11.871, "b": 4.97, "c": 15.715, "beta": 111.6}, "sites": [["Ba", "2a", 0, 0, 0], ["Ba", "2a", 0.0625, 0, 0.539], ["Ba", "2a", 0.1524, 0, 0.3055], ["Ba", "2a", 0.2069, 0, 0.8478], ["Ba", "2a", 0.3529, 0, 0.1534], ["Ba", "2a", 0.8554, 0, 0.6957], ["Ag", "2a", 0.3725, 0, 0.5277], ["Ag", "2a", 0.7258, 0, 0.4646], ["Ag", "2a", 0.8643, 0, 0.3126], ["Ge", "2a", 0.4658, 0, 0.3858], ["Ge", "2a", 0.5054, 0, 0.8489], ["Ge", "2a", 0.5582, 0, 0.7027], ["Ge", "2a", 0.6497, 0, 0.1463], ["Ge", "2a", 0.7012, 0, 0.9983]], "relaxed_in": "r²SCAN", "starting_structure": "a guess, made by putting other elements into another crystal's structure, and relaxing or resizing it with learned potentials"}, "values": {"mean_charges_e": {"Ba": 1.18, "Ag": -0.52, "Ge": -1.11}, "charges_of_unlike_sites_e": {"Ba1": 1.15, "Ba2": 1.21, "Ba3": 1.24, "Ba4": 1.15, "Ba5": 1.18, "Ba6": 1.17, "Ag1": -0.52, "Ag2": -0.55, "Ag3": -0.48, "Ge1": -0.84, "Ge2": -1.11, "Ge3": -1.23, "Ge4": -1.28, "Ge5": -1.09}, "mean_basin_volumes_Å3": {"Ba": 30.0, "Ag": 27.4, "Ge": 33.7}}, "ground_state": {"method": "r²SCAN", "program": "our DFT code", "energy_above_hull_meV_per_atom": 27, "magnetic_order": "none"}, "run_times": {"this_property": ["Our DFT code, r²SCAN single point with Bader charges (14 atoms, 240 k-points): 48 s on 16 vCPUs (Intel Xeon)."]}}